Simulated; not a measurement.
{"property": "how strain changes a point defect's energies", "host": "4H-SiC", "formula": "SiC", "defect": "As on a site of Si paired with Cl on a site of C", "symbol": "As_Si–Cl_C", "method": "Plane-wave PAW DFT, in a supercell of 400 sites with one k-point at Γ, Gaussian smearing of 0.01 eV and no symmetry, at 0 K and without vibrations, dispersion or spin–orbit coupling. Each charge starts from its own lowest site, structure and spin, which a search of many sites, rebonded shapes and random moves had found in r²SCAN and HSE06, without strain and with an older build. HSE06 relaxed the atoms to 0.005 eV/Å without strain, and to 0.01 at each strain of the series. DD-r²SCAN and r²SCAN each moved the atoms again, without strain. Each method has its own lattice and elastic constants, and its cutoff's middle is 390 eV in HSE06, 450 eV in DD-r²SCAN and 450 eV in r²SCAN. DD-r²SCAN is a dielectric-dependent global hybrid on r²SCAN, whose 15.1% of exact exchange is the inverse of r²SCAN's optical permittivity. G₀W₀ gives only the slope of the host's gap, on r²SCAN's orbitals and lattice and among 6×6×2 k-points. Each relaxed cell was searched for lower electronic states, with an open shell's net spin held. A strained one starts from the unstrained structure and magnetic order, so another form may come lower under strain. Dipoles come from the stress less the perfect supercell's, averaged over the defect's own symmetry. Charged formation energies have Kumagai and Oba's correction, with r²SCAN's static permittivity and its slope in the strain. Their dipoles take the band edge's own slope, in place of the program's estimated offset.", "known_error": "Against measurements, and as a share of their mean size, HSE06 missed the volumes of 12 dopants in Si, Ge, GaAs and diamond by 20% on average, the pressure shifts of 16 levels in Si, Ge, GaAs and InP by 19%, and the traceless dipoles of 6 defects in Si and diamond by 26%, with every clear sign right. Most of those levels' shifts are largely the band's own. No other host was checked, and so no oxide or nitride.", "definitions": "Strain and stress are positive in tension. The conventional cell's a lies along x and its b in the plane of x and y, and tensors are listed as xx, yy, zz, yz, xz and xy. The elastic dipole is minus the formation energy's slope in the strain, with the atoms' chemical potentials fixed. The relaxation volume is that energy's slope in the pressure, where 1 Å³ is 6.24 meV/GPa. It's the crystal's change of volume at a fixed number of sites. An atom's listed neighbours are only its nearest, and may leave out bonds that are over about a tenth longer. A charged defect's values depend on where its electrons go, and have the Fermi level tied to the valence band's top unless they name the conduction band. Where a strain splits either edge, dipoles and slopes take its mean, while the series takes the highest valence state and the lowest conduction one. Under biaxial strain the crystal is a film on the named plane with a free face, and under uniaxial stress a bar along the named direction with free sides, both by linear elasticity. Slopes are for the printed orientation under each equivalent plane or direction. The series takes at each sign the one that lowers the energy most, as if the defect could turn. Each charge is oriented and turned by itself, so the difference of two charges' printed slopes needn't be a level's. The values hold only for the printed form and its copies under the host's symmetry. Any form on an unlike site or along an unlike bond (basal instead of along c, or the reverse) wasn't strained, though it can lie close in energy and have slopes of the other sign.", "notes": ["By the search it can also take the charge -1, +3 and +4, at which it wasn't strained."], "host_crystal": {"space_group": "P6_3mc", "a_b_c_Å": {"HSE06": [3.073, 3.073, 10.056], "DD-r²SCAN": [3.069, 3.069, 10.048], "r²SCAN": [3.078, 3.078, 10.077]}, "volume_per_atom_Å3": {"HSE06": 10.28, "DD-r²SCAN": 10.25, "r²SCAN": 10.33}, "bulk_modulus_GPa": {"HSE06": 233, "DD-r²SCAN": 235, "r²SCAN": 227}, "elastic_constants_in_HSE06_GPa": {"C11": 528, "C12": 115, "C13": 58, "C33": 577, "C44": 171, "C66": 207}, "band_gap_eV": {"HSE06": 3.15, "DD-r²SCAN": 3.51, "r²SCAN": 2.61}, "gap_under_pressure_meV_per_GPa": {"HSE06": 2.4, "DD-r²SCAN": 3.0, "r²SCAN": 2.2, "G₀W₀": 4.4}, "dipole_to_add_per_unit_charge_for_the_conduction_band_in_HSE06_eV": [-2.6, -2.6, 6.7, 0.0, 0.0, 0.0]}, "states": [{"charge": 2, "net_spin_μB": 0, "structure_in_HSE06": {"point_group_within_0.1_Å": "m", "in_words": "One As has 3 C at 1.90 to 1.91 Å and 2 Si at 2.48 Å, and lies 0.84 Å from a site of Si, which in the perfect crystal has 4 neighbours at a mean 1.89 Å. One Cl has 3 Si at 2.23 to 2.29 Å, and lies on a site of C, which in the perfect crystal has 4 neighbours at a mean 1.88 Å. The host's other largest moves are Si by 0.45 Å, Si by 0.34 Å and Si by 0.34 Å.", "nearest_atoms_Å": ["As 1.12 0.65 0.47", "Cl -1.12 -0.65 -0.47", "C 0.44 0.26 2.20", "C 2.06 -0.72 -0.48", "C 0.41 2.14 -0.48", "Si -1.11 -2.73 0.31", "Si -2.92 0.41 0.31", "Si -1.11 -0.64 -2.76", "Si 3.56 0.27 0.21", "Si 2.01 2.94 0.21"]}, "Bader_charges_and_volumes_in_HSE06": "As +0.75 e and 12.5 Å³; Cl -0.90 e and 18.5 Å³; the perfect host's C -2.87 e and 16.3 Å³; the perfect host's Si +2.87 e and 4.3 Å³", "elastic_dipole_eV": {"HSE06": [25.6, 24.0, 14.7, 0.5, 0.9, 1.4], "DD-r²SCAN": [25.9, 24.2, 15.1, 0.6, 1.1, 1.5], "r²SCAN": [25.9, 24.4, 15.0, 0.6, 1.0, 1.3]}, "relaxation_volume_Å3": {"HSE06": 14.7, "DD-r²SCAN": 14.8, "r²SCAN": 15.4}, "relaxation_volume_with_the_Fermi_level_at_the_conduction_band_Å3": {"HSE06": 15.5, "DD-r²SCAN": 15.7, "r²SCAN": 16.1}, "slopes_of_the_formation_energy": {"meV_per_%_of_biaxial_strain": {"(0 0 1)": {"HSE06": -467, "DD-r²SCAN": -473, "r²SCAN": -476}}, "meV_per_%_of_strain_under_uniaxial_stress": {"[1 0 0], [1 1 0]": {"HSE06": -194, "DD-r²SCAN": -199, "r²SCAN": -200}, "[0 1 0]": {"HSE06": -165, "DD-r²SCAN": -168, "r²SCAN": -172}}}}, {"charge": 1, "net_spin_μB": 1, "structure_in_HSE06": {"point_group_within_0.04_Å": "m", "in_words": "One As has 3 C at 1.91 Å and 3 Si at 2.51 to 2.52 Å, and lies 0.81 Å from a site of Si, which in the perfect crystal has 4 neighbours at a mean 1.89 Å. One Cl has 2 Si at 2.19 Å and 1 Si at 2.45 Å, and lies on a site of C, which in the perfect crystal has 4 neighbours at a mean 1.88 Å. The host's other largest moves are Si by 0.59 Å, Si by 0.33 Å and Si by 0.33 Å. The largest moments, in μB, are 0.24 on Si.", "nearest_atoms_Å": ["As 0.00 0.00 -1.38", "Cl 0.00 0.00 1.38", "C 1.65 -0.95 -1.22", "C -1.65 -0.95 -1.22", "C 0.00 1.90 -1.22", "Si 1.80 -1.05 2.07", "Si -1.80 -1.05 2.07", "Si 0.00 2.32 2.16", "Si 1.54 -0.89 -3.15", "Si -1.54 -0.89 -3.15", "Si 0.00 1.79 -3.15"]}, "Bader_charges_and_volumes_in_HSE06": "As +0.73 e and 12.6 Å³; Cl -0.88 e and 18.7 Å³", "elastic_dipole_eV": {"HSE06": [21.8, 24.6, 22.3, 0.1, 0.0, 0.0], "DD-r²SCAN": [21.9, 24.7, 22.9, 0.1, 0.0, 0.0], "r²SCAN": [22.1, 24.8, 22.1, 0.1, 0.0, 0.0]}, "relaxation_volume_Å3": {"HSE06": 15.8, "DD-r²SCAN": 15.8, "r²SCAN": 16.3}, "relaxation_volume_with_the_Fermi_level_at_the_conduction_band_Å3": {"HSE06": 16.2, "DD-r²SCAN": 16.3, "r²SCAN": 16.6}, "slopes_of_the_formation_energy": {"meV_per_%_of_biaxial_strain": {"(0 0 1)": {"HSE06": -420, "DD-r²SCAN": -424, "r²SCAN": -430}}, "meV_per_%_of_strain_under_uniaxial_stress": {"[1 0 0]": {"HSE06": -149, "DD-r²SCAN": -152, "r²SCAN": -156}, "[1 1 0], [0 1 0]": {"HSE06": -175, "DD-r²SCAN": -177, "r²SCAN": -180}}}}, {"charge": 0, "net_spin_μB": 0, "structure_in_HSE06": {"point_group_within_0.1_Å": "m", "in_words": "One As has 3 C at 1.91 Å and 3 Si at 2.52 Å, and lies 0.80 Å from a site of Si, which in the perfect crystal has 4 neighbours at a mean 1.89 Å. One Cl has 2 Si at 2.17 Å and 1 Si at 2.58 Å, and lies on a site of C, which in the perfect crystal has 4 neighbours at a mean 1.88 Å. The host's other largest moves are Si by 0.72 Å, Si by 0.32 Å and Si by 0.32 Å.", "nearest_atoms_Å": ["As 0.00 0.00 -1.38", "Cl 0.00 0.00 1.38", "C 1.65 -0.95 -1.23", "C -1.65 -0.95 -1.23", "C 0.00 1.90 -1.24", "Si 1.79 -1.04 2.05", "Si -1.79 -1.04 2.05", "Si 1.54 -0.89 -3.15", "Si -1.54 -0.89 -3.16", "Si 0.00 1.79 -3.15", "Si 0.00 2.45 2.20"]}, "Bader_charges_and_volumes_in_HSE06": "As +0.72 e and 12.6 Å³; Cl -0.88 e and 18.7 Å³", "elastic_dipole_eV": {"HSE06": [20.9, 26.4, 25.3, 0.4, 0.0, 0.0], "DD-r²SCAN": [20.9, 26.6, 26.1, 0.5, 0.0, 0.0], "r²SCAN": [21.1, 26.4, 24.9, 0.4, 0.0, 0.0]}, "relaxation_volume_Å3": {"HSE06": 16.7, "DD-r²SCAN": 16.7, "r²SCAN": 17.0}, "slopes_of_the_formation_energy": {"meV_per_%_of_biaxial_strain": {"(0 0 1)": {"HSE06": -422, "DD-r²SCAN": -427, "r²SCAN": -430}}, "meV_per_%_of_strain_under_uniaxial_stress": {"[1 0 0]": {"HSE06": -134, "DD-r²SCAN": -136, "r²SCAN": -140}, "[1 1 0], [0 1 0]": {"HSE06": -184, "DD-r²SCAN": -187, "r²SCAN": -188}}}}], "levels": [{"transition": "(+2/+1)", "notes": ["These charges' lowest forms are different centres, on unlike sites, along unlike axes or with their parts exchanged. So this level and its shifts hold only if the defect can move from one to the other."], "above_the_valence_band_eV": {"HSE06": 2.29, "DD-r²SCAN": 2.37, "r²SCAN": 1.79}, "growth_of_its_distance_from_the_valence_band_meV_per_GPa": {"HSE06": 7, "DD-r²SCAN": 6, "r²SCAN": 6}, "growth_of_its_distance_from_the_conduction_band_meV_per_GPa": {"HSE06": -4, "DD-r²SCAN": -3, "r²SCAN": -3}}, {"transition": "(+1/0)", "above_the_valence_band_eV": {"HSE06": 2.47, "DD-r²SCAN": 2.66, "r²SCAN": 2.04}, "growth_of_its_distance_from_the_valence_band_meV_per_GPa": {"HSE06": 6, "DD-r²SCAN": 6, "r²SCAN": 5}, "growth_of_its_distance_from_the_conduction_band_meV_per_GPa": {"HSE06": -3, "DD-r²SCAN": -3, "r²SCAN": -3}}], "agreement_of_the_methods": "Each of the defect's volumes and slopes has 3 methods. Of the 17 that aren't close to zero, they agree on every sign, and their range is a median 3% of the largest size. They agree on the order of the charges' volumes.", "series_in_HSE06": {"hydrostatic_pressure": {"volume_change_%": [-1.5, 0.0, 1.5], "pressure_GPa": [3.6, 0.0, -3.38], "band_gap_eV": [3.154, 3.146, 3.137], "charge_+2": {"change_in_formation_energy_meV": [324, 0, -319], "the_same_at_the_conduction_band_meV": [340, 0, -337], "mean_distance_from_As_to_its_3_nearest_C_Å": [1.896, 1.906, 1.916], "mean_distance_from_Cl_to_its_3_nearest_Si_Å": [2.238, 2.249, 2.261]}, "charge_+1": {"change_in_formation_energy_meV": [346, 0, -341], "the_same_at_the_conduction_band_meV": [355, 0, -350], "mean_distance_from_As_to_its_3_nearest_C_Å": [1.897, 1.907, 1.917], "mean_distance_from_Cl_to_its_3_nearest_Si_Å": [2.264, 2.277, 2.29]}, "charge_0": {"change_in_formation_energy_meV": [365, 0, -360], "mean_distance_from_As_to_its_3_nearest_C_Å": [1.897, 1.907, 1.917], "mean_distance_from_Cl_to_its_2_nearest_Si_Å": [2.167, 2.175, 2.184]}, "(+2/+1)_between_different_centres_above_the_valence_band_eV": [2.317, 2.294, 2.272], "(+1/0)_above_the_valence_band_eV": [2.491, 2.472, 2.453]}, "biaxial_strain_on_(0 0 1)": {"strain_%": [-2.0, -1.0, 0.0, 1.0, 2.0], "stress_GPa": [-13.71, -6.58, 0.0, 6.06, 11.62], "volume_change_per_unit_strain": 1.8, "band_gap_eV": [2.986, 3.073, 3.146, 3.145, 3.042], "rise_of_the_valence_top_beyond_its_mean_slope_meV": [14, 3, 0, 62, 158], "charge_+2": {"change_in_formation_energy_meV": [953, 473, 0, -347, -630], "the_same_at_the_conduction_band_meV": [633, 327, 0, -348, -837], "mean_distance_from_As_to_its_3_nearest_C_Å": [1.887, 1.896, 1.906, 1.916, 1.926], "mean_distance_from_Cl_to_its_3_nearest_Si_Å": [2.224, 2.237, 2.249, 2.262, 2.275]}, "charge_+1": {"change_in_formation_energy_meV": [829, 418, 0, -365, -707], "the_same_at_the_conduction_band_meV": [670, 345, 0, -366, -811], "mean_distance_from_As_to_its_3_nearest_C_Å": [1.871, 1.889, 1.907, 1.926, 1.946], "mean_distance_from_Cl_to_its_3_nearest_Si_Å": [2.239, 2.258, 2.277, 2.297, 2.317]}, "charge_0": {"change_in_formation_energy_meV": [805, 413, 0, -431, -880], "mean_distance_from_As_to_its_3_nearest_C_Å": [1.871, 1.889, 1.907, 1.926, 1.946], "mean_distance_from_Cl_to_its_2_nearest_Si_Å": [2.147, 2.161, 2.175, 2.19, 2.205]}, "(+2/+1)_between_different_centres_above_the_valence_band_eV": [2.171, 2.239, 2.294, 2.276, 2.217], "(+1/0)_above_the_valence_band_eV": [2.448, 2.467, 2.472, 2.405, 2.299]}, "uniaxial_stress_along_[1 0 0]_unless_another_is_named": {"strain_%": [-1.0, 0.0, 1.0], "stress_GPa": [-5.12, 0.0, 4.87], "volume_change_per_unit_strain": 0.71, "band_gap_eV": [3.04, 3.146, 3.068], "rise_of_the_valence_top_beyond_its_mean_slope_meV": [55, 0, 50], "charge_+2": {"direction": ["[0 1 0]", null, "[1 0 0]"], "change_in_formation_energy_meV": [272, 0, -101], "the_same_at_the_conduction_band_meV": [60, 0, -257], "mean_distance_from_As_to_its_3_nearest_C_Å": [1.899, 1.906, 1.908], "mean_distance_from_Cl_to_its_3_nearest_Si_Å": [2.242, 2.249, 2.253]}, "charge_+1": {"direction": ["[1 0 0]", null, "[1 1 0]"], "change_in_formation_energy_meV": [200, 0, -132], "the_same_at_the_conduction_band_meV": [94, 0, -210], "mean_distance_from_As_to_its_3_nearest_C_Å": [1.9, 1.907, 1.915], "mean_distance_from_Cl_to_its_3_nearest_Si_Å": [2.271, 2.277, 2.285]}, "charge_0": {"direction": ["[1 0 0]", null, "[1 1 0]"], "change_in_formation_energy_meV": [128, 0, -193], "mean_distance_from_As_to_its_3_nearest_C_Å": [1.9, 1.907, 1.915], "mean_distance_from_Cl_to_its_2_nearest_Si_Å": [2.165, 2.175, 2.179]}, "(+2/+1)_between_different_centres_above_the_valence_band_eV": [2.223, 2.294, 2.264], "(+1/0)_above_the_valence_band_eV": [2.4, 2.472, 2.411]}}, "run_times": ["HSE06 relaxation and search for lower states of the perfect supercell, in the DFT code (400 atoms): 36 s on one H200.", "HSE06 relaxation and search for lower states, in the DFT code, 3 runs (400 atoms): 36 to 49 s each on one H100.", "HSE06 relaxations and searches for lower states under strain of the perfect supercell, in the DFT code, 4 runs (400 atoms): 63 to 113 s each on one H200.", "HSE06 relaxations and searches for lower states under strain, in the DFT code, 3 runs (400 atoms): 222 to 280 s each on one H100.", "HSE06 relaxations and searches for lower states under strain of the perfect supercell, in the DFT code (400 atoms): 61 s on one H100.", "DD-r²SCAN relaxation and search for lower states of the perfect supercell, in the DFT code (400 atoms): 45 s on one H100.", "DD-r²SCAN relaxation and search for lower states, in the DFT code, 3 runs (400 atoms): 48 to 71 s each on one H100.", "r²SCAN relaxation and search for lower states of the perfect supercell, in the DFT code (400 atoms): 122 s on 16 vCPUs (AMD EPYC).", "r²SCAN relaxation and search for lower states, in the DFT code, 3 runs (400 atoms): 175 to 335 s each on 16 vCPUs (AMD EPYC 9755)."]}